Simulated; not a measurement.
{"material": "amorphous As₃₁Si₁₄Ge₈Se₄₇", "family": "chalcogenide glasses", "design": {"Ge": 8, "As": 31, "Sb": 0, "Si": 14, "Ga": 0, "chalcogens": {"Se": 100}}, "nominal_atomic_percent": {"As": 31, "Si": 14, "Ge": 8, "Se": 47.0}, "method": "One small cell of this glass, which a learned potential quenched from the melt. r²SCAN-D3 in the DFT code relaxed the atoms without spin, in a cell whose volume the potential had set, and HSE06 was run on the result. A gap lies between a cell's highest filled and lowest empty levels at Γ. The gap without tail states leaves about four orbitals per hundred atoms out of each band. The formation energy is from the elements' crystals, with no correction. The quench is many orders of magnitude faster than any real melt's, and the glass has no hydrogen or pores, so a deposited film may be denser or lighter. This composition may crystallise or unmix when it is really melted. In tests r²SCAN-D3 lowered the potential's resting cells by 20 to 75 meV/atom, so the potential's structures are approximate.", "check_against_measurements": "None of these values has been checked against measurements.", "atoms_in_the_cell": {"As": 24, "Ge": 7, "Se": 37, "Si": 11}, "shows_crystalline_order": false, "formation_energy_ev_per_atom": -0.151, "r2scan_gap_ev": 0.807, "r2scan_gap_without_tail_states_ev": 1.774, "hse06_gap_ev": 1.145, "hse06_gap_without_tail_states_ev": 2.239, "relaxation": {"converged": true, "steps": 14, "energy_change_ev": -2.317, "largest_force_left_ev_per_angstrom": 0.059}, "structure_from_the_learned_potential": {"cubic_cell_side_angstrom": 13.385, "positions_angstrom": {"As": [[1.004, 3.267, 13.291], [3.62, 2.175, 8.976], [2.248, 0.118, 8.689], [12.952, 10.917, 6.903], [1.62, 5.835, 2.351], [13.36, 9.442, 10.086], [1.905, 9.372, 11.594], [1.318, 7.958, 7.261], [11.752, 6.092, 0.932], [1.418, 3.375, 2.488], [1.388, 0.421, 5.004], [0.466, 7.096, 9.453], [1.891, 3.901, 9.199], [7.525, 9.233, 10.362], [12.8, 6.762, 3.108], [6.562, 5.869, 3.248], [0.973, 11.318, 4.91], [0.68, 6.032, 0.063], [4.55, 4.621, 3.953], [11.36, 3.664, 1.018], [1.49, 10.217, 8.286], [5.144, 9.868, 10.681], [0.353, 0.765, 7.259], [0.341, 3.276, 7.36]], "Ge": [[11.182, 0.032, 2.201], [5.032, 3.476, 0.629], [7.91, 4.774, 10.256], [7.465, 2.187, 5.017], [0.427, 2.835, 10.83], [12.368, 12.388, 11.839], [3.787, 2.434, 6.573]], "Se": [[12.246, 11.276, 3.544], [8.121, 2.323, 9.9], [3.76, 0.253, 5.602], [8.511, 6.138, 8.421], [8.904, 13.133, 3.317], [5.645, 3.903, 6.057], [7.031, 0.532, 6.812], [11.688, 3.589, 9.97], [5.251, 7.904, 3.306], [6.868, 2.397, 12.978], [7.925, 10.648, 8.451], [5.365, 9.13, 12.978], [6.145, 5.687, 0.801], [2.574, 7.255, 10.616], [10.736, 0.869, 12.237], [12.06, 9.455, 0.251], [11.887, 1.477, 4.101], [12.56, 8.578, 6.38], [5.711, 5.661, 10.554], [6.073, 10.856, 5.267], [5.203, 8.034, 7.673], [4.794, 2.527, 2.772], [8.236, 8.09, 5.67], [5.146, 12.247, 11.267], [0.941, 0.464, 10.759], [8.316, 11.785, 13.062], [2.003, 3.766, 5.69], [0.374, 12.794, 0.568], [8.497, 9.551, 2.407], [10.472, 0.263, 8.43], [9.206, 3.874, 2.177], [5.6, 12.078, 1.825], [1.815, 9.456, 1.879], [11.966, 5.037, 4.542], [3.243, 3.696, 12.482], [9.266, 5.285, 12.141], [9.308, 3.244, 6.318]], "Si": [[0.749, 8.477, 0.093], [8.756, 1.614, 7.742], [6.693, 7.271, 9.235], [10.418, 1.717, 10.179], [6.841, 9.43, 6.875], [7.0, 9.141, 4.065], [7.972, 4.254, 0.305], [13.355, 10.817, 1.589], [12.508, 3.383, 3.074], [7.874, 11.705, 1.915], [6.071, 11.308, 13.113]]}}, "structure_relaxed_by_dft": {"cubic_cell_side_angstrom": 13.385, "positions_angstrom": {"As": [[1.358, 2.703, 0.352], [3.384, 2.462, 9.217], [1.943, 0.472, 8.813], [13.279, 11.106, 6.82], [1.391, 6.128, 2.23], [0.163, 9.745, 9.845], [1.895, 9.5, 11.558], [1.493, 7.977, 7.134], [11.444, 6.263, 1.053], [1.354, 3.714, 2.603], [1.317, 0.86, 5.085], [0.531, 7.287, 9.325], [1.661, 4.184, 9.353], [7.481, 9.035, 10.445], [12.587, 6.967, 3.157], [6.642, 5.702, 3.182], [1.076, 11.767, 4.734], [0.308, 6.239, 13.366], [4.61, 4.391, 3.922], [11.441, 3.802, 1.084], [1.874, 10.289, 8.106], [5.133, 9.886, 10.598], [0.143, 1.184, 7.295], [0.306, 3.667, 7.376]], "Ge": [[11.133, 0.188, 2.312], [4.956, 3.389, 0.632], [7.917, 4.497, 10.207], [7.411, 1.873, 5.001], [13.283, 3.416, 11.125], [12.528, 12.635, 11.66], [3.723, 2.654, 6.796]], "Se": [[12.323, 11.49, 3.507], [7.983, 2.066, 9.893], [3.624, 0.446, 5.863], [8.643, 5.973, 8.538], [8.98, 12.929, 3.487], [5.724, 3.824, 6.027], [6.883, 0.245, 6.854], [11.32, 3.448, 9.298], [5.308, 7.664, 3.343], [6.703, 2.17, 12.876], [8.333, 9.974, 8.396], [5.38, 9.174, 12.909], [6.36, 5.492, 0.77], [2.579, 7.329, 10.636], [10.85, 1.09, 12.263], [11.852, 9.681, 0.187], [11.823, 1.615, 4.213], [12.752, 8.792, 6.297], [5.72, 5.384, 10.466], [6.302, 10.527, 5.253], [5.343, 7.772, 7.604], [5.028, 2.328, 2.762], [8.43, 7.705, 5.455], [5.385, 12.234, 11.222], [0.849, 1.031, 10.881], [8.448, 11.799, 13.106], [2.113, 4.088, 5.829], [0.557, 12.784, 0.366], [8.5, 9.398, 2.224], [10.174, 13.248, 8.72], [9.208, 3.461, 2.107], [5.7, 11.987, 1.868], [1.614, 9.494, 1.831], [11.909, 5.249, 4.641], [3.008, 4.14, 12.873], [9.353, 4.805, 12.067], [9.296, 2.869, 6.371]], "Si": [[0.535, 8.625, 13.341], [8.64, 1.261, 7.729], [6.745, 7.074, 9.273], [10.345, 1.647, 10.164], [7.081, 9.007, 6.776], [7.16, 8.869, 3.957], [8.016, 3.865, 0.248], [13.287, 10.94, 1.449], [12.462, 3.557, 3.197], [7.981, 11.634, 1.951], [6.202, 11.31, 13.124]]}}, "run_times": ["a learned potential's quench at 0.5 K/ps in LAMMPS, 4 melts to a run, 4 runs (400 atoms): 4,941 to 7,589 s each on 4 vCPUs (AMD EPYC, Intel Xeon).", "a learned potential's quench of 6 small cells in LAMMPS (78 atoms): 225 s on 4 vCPUs (AMD EPYC).", "r²SCAN-D3 relaxation, 6 runs (77 to 81 atoms): 93 to 1,005 s each on 16 vCPUs (Intel Xeon).", "r²SCAN-D3 single point, 6 runs (77 to 81 atoms): 15 to 28 s each on 16 vCPUs (Intel Xeon).", "HSE06 single point, 6 runs (77 to 81 atoms): 39 to 87 s each on 16 vCPUs (Intel Xeon)."]}